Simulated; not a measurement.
{"series": "Ga in conducting borides, oxides and phosphides, on a non-metal's site", "what_changes": "the host", "about": "These values are gathered from the members' own records, and the series may have further members that aren't given here. A pair of members is compared in the methods that have both. The methods disagree on it if two put it in opposite orders, each by more than any stated margin, and it's otherwise too close to tell if one is within that margin. Signs are counted likewise. A percentage is null where the mean size is within the margin. Agreement between methods doesn't show that they're right.", "quantities": [{"quantity": "the solution energy from the guest's element, with the replaced atom going to its own pure element, in eV", "methods_and_checks": [{"for": ["TiB₂ (B site)", "ZrB₂ (B site)", "NbB₂ (B site)", "MoP (P site)", "HfB₂ (B site)", "TaB₂ (B site)", "IrO₂ (O site)"], "about": "Calculated in the DFT code at 0 K, at r²SCAN's structures, which began from a learned potential's search. The other methods are single points. These solution energies haven't been checked against measurements."}, {"for": ["RuO₂ (O site)"], "about": "The other methods are single points. These solution energies haven't been checked against measurements."}], "members": [{"member": "TiB₂ (B site)", "note": "Its own record lists a doubt.", "r²SCAN": 4.14, "PBEsol": 4.11, "RPBE": 4.2, "optB86b-vdW": 4.14}, {"member": "ZrB₂ (B site)", "note": "Its own record lists a doubt.", "r²SCAN": 2.8, "PBEsol": 2.85, "RPBE": 2.98, "optB86b-vdW": 2.9}, {"member": "NbB₂ (B site)", "note": "Its own record lists a doubt.", "r²SCAN": 3.5, "PBEsol": 3.56, "RPBE": 3.65, "optB86b-vdW": 3.56}, {"member": "MoP (P site)", "r²SCAN": 1.58, "PBEsol": 1.59, "RPBE": 1.49, "optB86b-vdW": 1.51}, {"member": "RuO₂ (O site)"}, {"member": "HfB₂ (B site)", "note": "Its own record lists a doubt.", "r²SCAN": 3.34, "PBEsol": 3.35, "RPBE": 3.44, "optB86b-vdW": 3.39}, {"member": "TaB₂ (B site)", "note": "Its own record lists a doubt.", "r²SCAN": 3.87, "PBEsol": 3.91, "RPBE": 3.95, "optB86b-vdW": 3.89}, {"member": "IrO₂ (O site)", "r²SCAN": 4.15, "PBEsol": 4.44, "RPBE": 3.77, "optB86b-vdW": 4.41}]}]}